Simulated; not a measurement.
{"material": "P6₃/mmc Ti₃SiC₂(0001) on Fm-3m Ar(100)", "family": "metals on semiconductors and insulators", "design": {"substrate": "Ar", "film": "Ti3SiC2", "fit": 1}, "method": "One abrupt interface between two stoichiometric slabs in vacuum, at 0 K, with the film strained to the substrate. Indices are on the axes of each space group's standard setting. Each crystal was relaxed beforehand in r²SCAN+rVV10 in VASP. The learned potential PET-MAD ranked its faces and endings, and with D3 chose the arrangement, and but for magnetic metals and some other magnets set the film's thinning and inner displacements and each slab's far face, which DFT holds as they are. r²SCAN+rVV10 in our DFT code (PAW, 480 eV, dipole correction) relaxed up to 6 Å on each side of the interface, and the same atoms of each slab alone, for up to three pairs of endings. The values are those of the pair with the highest work of separation less the cost of its two cuts, which is the potential's less what the bare slabs gain in DFT. Band edges are those of the unstrained bulk crystals in HSE06, plus any spin–orbit shift from r²SCAN in VASP, lined up by the atoms' potentials in each slab's middle, and followed to the interface along any field there.", "check_against_measurements": {"summary": "The barriers were compared with published measurements on 249 pairs, whatever face was measured and with a pair's two barriers related by its measured gap, and were 0.45 eV off for electrons and 0.53 for holes (root mean square), with the largest misses on wide gaps. Their differences between two substrates under one metal beat predicting none, though for electrons only narrowly without the gaps of over 5 eV, but those between two metals on one substrate didn't: they were 0.44 eV off against 0.38, though 70% of those measured at 0.2 eV or more had the right sign. The works were compared with those of 62 pairs, mostly from liquid drops on ceramics or glass and then raised by 28% (the median by which the solid metals' calculated surface energies exceed their liquids' measured surface tensions), and were 0.76 J/m² too high on average, most of all on nitrides, SiC and diamond, and their differences were worse than predicting none (1.04 against 0.54 J/m²). The dipole is unchecked. Where two metals' barriers were calculated to differ by 0.65 eV or more, the measured difference was typically a third of that, so a ranking of metals is the calculation's, and may not hold in real contacts. The 25 electron barriers that were calculated at 0.6 eV or less, with 1.5 eV or more for holes, were 0.5 eV too low on average. About a fifth of the library was added after this comparison: most of its magnets, ordered alloys and semimetals, every crystal of over 24 atoms, and those with Pr, Nd or a noble gas. Eleven electron barriers with those metals, seven of them Cr's, were then 0.77 eV off, or 0.43 without Cr on BN, which was 2.2 eV too low. Three more were stopped unfinished.", "properties": {"electron barrier": {"bar": "missed, with an error in a change of substrate of 0.63 eV, against a bar of 0.40 and 1.31 for predicting no change", "least_change_taken_as_resolved": "0.65 eV"}, "hole barrier": {"bar": "missed, with an error in a change of substrate of 0.80 eV, against a bar of 0.40 and 1.71 for predicting no change", "least_change_taken_as_resolved": "0.8 eV"}}, "failed": {"a barrier's change between two metals on one substrate": "an error of 0.44 eV, against a bar of 0.40 and 0.38 for predicting no change", "work of separation": "an error in a change of 1.04 J/m², against a bar of 0.45 and 0.54 for predicting no change"}}, "known_limit": "Against measurements of liquid metals on crystals with a gap, this method's works of separation did worse than predicting no change. They are those of ideal, clean faces, and can be many times the measured ones, above all on diamond, SiC and nitrides. Our DFT code often warns that a k-mesh, which is shifted off Γ, lacks the crystal's symmetry. For 107 bulk crystals with that warning, the HSE06 gaps were within 0.1 eV of VASP's. Its effect on the slabs is untested.", "warnings": ["Nothing tests how far the two crystals would react in time, or whether this interface could be grown. Other faces, endings or oxygen contents can give very different values."], "caution": "Some of these results are doubtful; see the notes after them.", "substrate": {"formula": "Ar", "space_group": "Fm-3m", "lattice_lengths_A": [5.176, 5.176, 5.176], "face": "(100)", "cells_in_the_ending": 1, "outer_planes_before_relaxing": "Ar, Ar at 2.6 Å", "hse06_gap_eV": 10.41, "r2scan_rvv10_gap_without_spin_orbit_coupling_eV": 9.53, "spin_orbit_coupling_included": false, "bare_ionisation_energy_eV": 10.9, "bare_electron_affinity_eV": 0.49}, "film": {"formula": "Ti3SiC2", "space_group": "P6_3/mmc", "lattice_lengths_A": [3.066, 3.066, 17.651], "face": "(0001)", "cells_in_the_ending": 1, "outer_planes_before_relaxing": "Si, Ti at 2.0 Å", "on_the_relaxed_bare_face": "each element's outermost atom lies at a depth of 0.0 Å for Si, 2.3 Å for Ti and 3.4 Å for C", "note": "The lattice lengths are the unstrained crystal's, and the bare levels the strained film's.", "bare_work_function_eV": 5.0}, "fit": "5 cells of Ti₃SiC₂(0001) on 3 of Ar(100), with [1-100] along [001], in 40.2 Å² and 81 atoms; the film is strained by +1.3% and −2.5% in the plane and +0.4% along its normal", "values": {"electron_barrier_eV": 4.38, "hole_barrier_eV": 6.03, "work_of_separation_J_per_m2": 0.13, "shortest_distance_across_A": 3.85, "interface_dipole_eV": 0.13}, "standard_errors": {}, "definitions": {"electron_barrier_eV": "The substrate's conduction edge less the Fermi level.", "hole_barrier_eV": "The Fermi level less the substrate's valence edge.", "work_of_separation_J_per_m2": "The energy to part the interface into two relaxed slabs, with the film still strained.", "shortest_distance_across_A": "The shortest distance between an atom of the substrate and one of the film.", "interface_dipole_eV": "How far joining raises the film's levels against the substrate's, from where a common vacuum level puts them."}, "search": ["the learned potential PET-MAD, with D3's dispersion, relaxed 32 placings of 2 pairs of endings, and has a work of separation of 0.14 J/m² for this one", "Ti₃SiC₂ ends, before relaxing and in one cell of its face, in Si, Ti at 2.0 Å"], "other_endings": ["in the same DFT with Ti₃SiC₂ ending in Ti, C at 1.1 Å, Ti at 2.4 Å, which ranks 0.24 J/m² behind: electron barrier 4.13 eV, hole barrier 6.28 eV, dipole +0.22 eV and work of separation 0.11 J/m², with a bare work function of 4.84 eV for Ti₃SiC₂ and Ti–Ar nearest across (its joined cell's furthest atom, of Ar, moved 0.25 Å)"], "bonding": "shortest distance across 3.85 Å (Si–Ar, the film's atom first); contacts within 1.17 times their covalent radii and 0.7 Å of both atoms' shortest: none", "structure": {"cell_A": [[3.66, 3.66, 0.0], [-7.321, 3.66, 0.0], [0.0, 0.0, 50.4]], "symbols": "Ar Ar Ar Ar Ar Ar Ar Ar Ar Ar Ar Ar Ar Ar Ar Ar Ar Ar Ar Ar Ar Ti C Ti C Ti Si Ti C Ti C Ti Si Ti C Ti C Ti Si Ti C Ti C Ti Si Ti C Ti C Ti Si Ti C Ti C Ti Si Ti C Ti C Ti Si Ti C Ti C Ti Si Ti C Ti C Ti Si Ti C Ti C Ti Si", "substrate_atoms": 21, "positions_from_the_learned_potential_A": [[-3.72, 3.65, 7.45], [-1.86, 5.48, 10.19], [-3.66, 3.66, 12.92], [-1.83, 5.49, 15.51], [-3.66, 3.66, 18.1], [-1.85, 5.55, 20.85], [-3.77, 3.86, 23.54], [3.6, 3.65, 7.45], [1.8, 1.82, 10.19], [0.0, 0.0, 12.92], [1.83, 1.83, 15.51], [0.0, 0.0, 18.1], [1.78, 1.92, 20.76], [-0.07, 0.17, 23.33], [-0.06, 3.65, 7.45], [-1.86, 1.82, 10.19], [-0.0, 3.66, 12.92], [-1.83, 1.83, 15.51], [-0.0, 3.66, 18.1], [-1.9, 1.96, 20.83], [0.02, 3.93, 23.76], [-3.32, 1.71, 42.95], [-1.62, 1.22, 41.88], [0.82, 3.66, 40.57], [-3.33, 1.7, 39.29], [-1.63, 1.21, 38.18], [0.8, 3.64, 36.15], [-1.62, 1.21, 34.11], [-3.33, 1.7, 33.0], [0.84, 3.65, 31.68], [-1.58, 1.2, 30.35], [-3.32, 1.73, 29.41], [-0.97, 5.07, 27.22], [-5.51, 3.91, 42.95], [-3.81, 3.41, 41.88], [-1.38, 5.85, 40.57], [-5.53, 3.9, 39.29], [-3.82, 3.4, 38.18], [-1.39, 5.83, 36.15], [-3.82, 3.41, 34.11], [-5.52, 3.9, 33.0], [-1.38, 5.85, 31.74], [-3.81, 3.41, 30.48], [-5.48, 3.87, 29.35], [-2.8, 6.48, 26.96], [-2.59, 4.64, 42.95], [-0.89, 4.15, 41.88], [-2.11, 2.92, 40.57], [-2.6, 4.63, 39.29], [-0.89, 4.14, 38.18], [-2.13, 2.9, 36.15], [-0.89, 4.14, 34.11], [-2.59, 4.63, 33.0], [-2.09, 2.92, 31.73], [-0.89, 4.14, 30.46], [-2.59, 4.66, 29.36], [-2.7, 3.08, 27.23], [-0.39, 2.44, 42.95], [1.31, 1.95, 41.88], [0.09, 0.73, 40.57], [-0.4, 2.43, 39.29], [1.3, 1.94, 38.18], [0.07, 0.71, 36.15], [1.31, 1.94, 34.11], [-0.4, 2.44, 33.0], [0.09, 0.74, 31.68], [1.31, 1.96, 30.38], [-0.45, 2.5, 29.26], [0.64, 1.42, 27.17], [2.54, 3.18, 42.95], [-3.08, 6.34, 41.88], [-4.3, 5.12, 40.57], [2.53, 3.16, 39.29], [-3.09, 6.33, 38.18], [-4.32, 5.1, 36.15], [-3.09, 6.34, 34.11], [2.53, 3.17, 33.0], [-4.31, 5.14, 31.71], [-3.08, 6.35, 30.44], [2.6, 3.1, 29.23], [-4.33, 4.84, 27.22]], "relaxed_positions_A": [[-3.72, 3.65, 7.45], [-1.86, 5.48, 10.19], [-3.66, 3.66, 12.92], [-1.83, 5.49, 15.51], [-3.66, 3.66, 18.1], [-1.85, 5.56, 20.81], [-3.74, 3.83, 23.47], [3.6, 3.65, 7.45], [1.8, 1.82, 10.19], [0.0, 0.0, 12.92], [1.83, 1.83, 15.51], [0.0, 0.0, 18.1], [1.79, 1.92, 20.77], [-0.07, 0.14, 23.36], [-0.06, 3.65, 7.45], [-1.86, 1.82, 10.19], [0.0, 3.66, 12.92], [-1.83, 1.83, 15.51], [0.0, 3.66, 18.1], [-1.88, 1.94, 20.81], [0.0, 3.82, 23.64], [-3.33, 1.72, 42.94], [-1.63, 1.23, 41.87], [0.81, 3.67, 40.56], [-3.34, 1.71, 39.27], [-1.64, 1.22, 38.17], [0.79, 3.65, 36.14], [-1.63, 1.22, 34.1], [-3.33, 1.72, 32.99], [0.82, 3.66, 31.69], [-1.6, 1.22, 30.35], [-3.32, 1.73, 29.37], [-0.98, 4.99, 27.18], [-5.52, 3.92, 42.94], [-3.82, 3.43, 41.87], [-1.39, 5.87, 40.56], [-5.54, 3.91, 39.27], [-3.83, 3.42, 38.17], [-1.4, 5.84, 36.14], [-3.83, 3.42, 34.1], [-5.53, 3.91, 32.99], [-1.38, 5.87, 31.73], [-3.82, 3.41, 30.46], [-5.51, 3.91, 29.36], [-2.75, 6.47, 26.94], [-2.6, 4.65, 42.94], [-0.9, 4.16, 41.87], [-2.12, 2.94, 40.56], [-2.61, 4.64, 39.27], [-0.9, 4.15, 38.17], [-2.14, 2.92, 36.14], [-0.9, 4.15, 34.1], [-2.6, 4.64, 32.99], [-2.11, 2.93, 31.72], [-0.9, 4.16, 30.44], [-2.61, 4.66, 29.37], [-2.58, 3.07, 27.18], [-0.4, 2.46, 42.94], [1.3, 1.96, 41.87], [0.08, 0.74, 40.56], [-0.41, 2.45, 39.27], [1.29, 1.95, 38.17], [0.06, 0.72, 36.14], [1.3, 1.96, 34.1], [-0.41, 2.45, 32.99], [0.08, 0.75, 31.69], [1.31, 1.97, 30.4], [-0.43, 2.5, 29.28], [0.67, 1.42, 27.12], [2.53, 3.19, 42.94], [-3.09, 6.35, 41.87], [-4.31, 5.13, 40.56], [2.52, 3.18, 39.27], [-3.1, 6.35, 38.17], [-4.33, 5.11, 36.14], [-3.09, 6.35, 34.1], [2.52, 3.18, 32.99], [-4.32, 5.14, 31.72], [-3.11, 6.36, 30.43], [2.57, 3.13, 29.24], [-4.28, 4.78, 27.2]], "largest_force_eV_per_A": 0.06}, "notes_on_the_results": {"warnings": ["The joined cell has rearranged, moving an atom of Si in Ti₃SiC₂ by 2.2 Å, and another search could end elsewhere.", "Alone, the slab of Ti₃SiC₂ has rearranged, moving an atom of Si by 2.2 Å, much as in the joined cell. Its bare levels are that slab's, and the work is measured against it."]}, "run_times": ["structure search with the learned potential PET-MAD and D3 (81 atoms): 200 s on 16 vCPUs (Intel Xeon).", "r²SCAN+rVV10 potentials and edges of a bulk crystal in our DFT code (1 atoms): 9 s on 16 vCPUs (Intel Xeon).", "HSE06 band edges of a bulk crystal in our DFT code (1 atoms): 5 s on 16 vCPUs (AMD EPYC).", "r²SCAN+rVV10 relaxation of a slab in our DFT code, 5 runs (21 to 81 atoms): 12 to 107 s each on 16 vCPUs (AMD EPYC, Intel Xeon).", "r²SCAN+rVV10 single point of a slab in our DFT code, 5 runs (21 to 81 atoms): 14 to 168 s each on 16 vCPUs (AMD EPYC, Intel Xeon)."]}